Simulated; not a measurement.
{"material": "Pnma BiCuS₂(001) on P-3m1 BaMg₂Bi₂(10-11)", "family": "junctions of semiconductors and insulators", "design": {"substrate": "BaMg2Bi2", "film": "BiCuS2", "fit": 1}, "method": "One abrupt interface between two stoichiometric slabs in vacuum, at 0 K, with the film strained to the substrate. Indices are on the axes of each space group's standard setting. Each crystal was relaxed beforehand in r²SCAN+rVV10 in VASP. The learned potential PET-MAD ranked its faces and endings, and with D3 chose the arrangement, and but for magnetic metals and some other magnets set the film's thinning and inner displacements and each slab's far face, which DFT holds as they are. r²SCAN+rVV10 in our DFT code (PAW, 480 eV, dipole correction) relaxed up to 6 Å on each side of the interface, and the same atoms of each slab alone, for up to three pairs of endings. The values are those of the pair with the highest work of separation less the cost of its two cuts, which is the potential's less what the bare slabs gain in DFT. Band edges are those of the unstrained bulk crystals in HSE06, plus any spin–orbit shift, lined up by the atoms' potentials in each slab's middle, and followed to the interface along any field there. The spin–orbit shifts of BaMg₂Bi₂ and BiCuS₂ are HSE06's own, on that build. They're how far the whole zone's edges move, against the mean potential, when the coupling is turned on.", "check_against_measurements": {"summary": "The valence offsets were compared with published measurements on 103 pairs, whatever face was measured, and the conduction offsets on 40, many of them derived from measured gaps. They were 0.91 and 0.93 eV off (root mean square). Half of the valence offsets were within 0.38 eV, but 19 missed by over 1 eV, and the worst by 3.9 eV. Sorted afterwards, those with a face that is said to be made neutral by a partly filled plane, or with a warning of a field, did no better than predicting no change, and those with a gap of over 6 eV were about 1.2 eV off. The work and the dipole are unchecked. About a fifth of the library was added after this comparison: most of its magnets, ordered alloys and semimetals, every crystal of over 24 atoms, and those with Pr, Nd or a noble gas.", "properties": {"valence offset": {"bar": "missed, with a mean error in a change of 0.92 eV, against a bar of 0.35 and 1.76 for predicting no change", "least_change_taken_as_resolved": "0.95 eV"}, "conduction offset": {"bar": "missed, with a mean error in a change of 0.70 eV, against a bar of 0.35 and 1.42 for predicting no change", "least_change_taken_as_resolved": "0.95 eV"}}}, "warnings": ["Nothing tests how far the two crystals would react in time, or whether this interface could be grown. Other faces, endings or oxygen contents can give very different values."], "caution": "Some of these results are doubtful; see the notes after them.", "substrate": {"formula": "BaMg2Bi2", "space_group": "P-3m1", "lattice_lengths_A": [4.86, 4.86, 8.248], "face": "(10-11)", "cells_in_the_ending": 1, "outer_planes_before_relaxing": "Mg, BaBi at 1.0 Å, Bi at 1.3 Å, Mg at 2.2 Å", "on_the_relaxed_bare_face": "each element's outermost atom lies at a depth of 0.0 Å for Mg, 0.3 Å for Bi and 0.6 Å for Ba", "hse06_gap_eV": 0.49, "r2scan_rvv10_gap_without_spin_orbit_coupling_eV": 1.05, "spin_orbit_coupling_included": true, "bare_ionisation_energy_eV": 3.27, "bare_electron_affinity_eV": 2.78}, "film": {"formula": "BiCuS2", "space_group": "Pnma", "lattice_lengths_A": [6.179, 3.892, 14.384], "face": "(001)", "cells_in_the_ending": 1, "outer_planes_before_relaxing": "CuS, S at 1.2 Å, Bi at 1.7 Å", "on_the_relaxed_bare_face": "each element's outermost atom lies at a depth of 0.0 Å for S, 0.7 Å for Cu and 1.8 Å for Bi", "note": "The lattice lengths are the unstrained crystal's, and the bare levels the strained film's.", "hse06_gap_eV": 1.08, "r2scan_rvv10_gap_without_spin_orbit_coupling_eV": 0.73, "spin_orbit_coupling_included": true, "bare_ionisation_energy_eV": 5.86, "bare_electron_affinity_eV": 4.78}, "fit": "4 cells of BiCuS₂(001) on 2 of BaMg₂Bi₂(10-11), with [120] along [2-1-1-3], in 90.0 Å² and 188 atoms; the film is strained by −1.7% and −4.8% in the plane and +3.3% along its normal", "values": {"valence_offset_eV": null, "conduction_offset_eV": null, "work_of_separation_J_per_m2": 0.56, "shortest_distance_across_A": 2.55, "interface_dipole_eV": null, "alignment": null}, "standard_errors": {"valence_offset_eV": null, "conduction_offset_eV": null, "interface_dipole_eV": null}, "definitions": {"valence_offset_eV": "The film's valence edge less the substrate's.", "conduction_offset_eV": "The film's conduction edge less the substrate's.", "work_of_separation_J_per_m2": "The energy to part the interface into two relaxed slabs, with the film still strained.", "shortest_distance_across_A": "The shortest distance between an atom of the substrate and one of the film.", "interface_dipole_eV": "How far joining raises the film's levels against the substrate's, from where a common vacuum level puts them.", "standard_errors": "Rough allowances for tied endings, a field in a slab, charge in r²SCAN's bands or a semimetal's gap on the k-mesh. They aren't statistical, and leave out the method's own error."}, "search": ["the learned potential PET-MAD, with D3's dispersion, relaxed 32 placings, and has a work of separation of 0.65 J/m² for this one", "BaMg₂Bi₂ ends, before relaxing and in one cell of its face, in Mg, BaBi at 1.0 Å, Bi at 1.3 Å, Mg at 2.2 Å", "BiCuS₂ ends, before relaxing and in one cell of its face, in CuS, S at 1.2 Å, Bi at 1.7 Å"], "other_endings": [], "bonding": "shortest distance across 2.55 Å (S–Mg, the film's atom first); contacts within 1.17 times their covalent radii and 0.7 Å of both atoms' shortest: S–Mg 2.2 per nm² at 2.55–2.62 Å, Cu–Bi 2.2 per nm² at 2.66–2.75 Å, Cu–Mg 3.3 per nm² at 2.91–3.13 Å, S–Ba 4.4 per nm² at 3.33–3.45 Å, Cu–Ba 2.2 per nm² at 3.84–3.99 Å", "structure": {"cell_A": [[2.43, 9.26, 0.0], [-9.721, 0.0, 0.0], [0.0, 0.0, 64.0]], "symbols": "Mg Bi Ba Bi Mg Mg Bi Ba Bi Mg Mg Bi Ba Bi Mg Mg Bi Ba Bi Mg Mg Bi Ba Bi Mg Mg Bi Ba Bi Mg Mg Bi Ba Bi Mg Mg Bi Ba Bi Mg Mg Bi Ba Bi Mg Mg Bi Ba Bi Mg Mg Bi Ba Bi Mg Mg Bi Ba Bi Mg S Cu S Bi Bi S Cu S S Cu S Bi Bi S Cu S S Cu S Bi Bi S Cu S S Cu S Bi Bi S Cu S S Cu S Bi Bi S Cu S S Cu S Bi Bi S Cu S S Cu S Bi Bi S Cu S S Cu S Bi Bi S Cu S S Cu S Bi Bi S Cu S S Cu S Bi Bi S Cu S S Cu S Bi Bi S Cu S S Cu S Bi Bi S Cu S S Cu S Bi Bi S Cu S S Cu S Bi Bi S Cu S S Cu S Bi Bi S Cu S S Cu S Bi Bi S Cu S", "substrate_atoms": 60, "positions_from_the_learned_potential_A": [[-2.43, 4.9, 6.96], [-4.86, 6.36, 7.25], [-2.43, 8.95, 7.54], [-2.43, 2.22, 7.78], [-4.86, 3.63, 8.68], [-4.86, 6.78, 10.19], [-2.43, 8.27, 11.04], [-2.43, 1.61, 11.32], [-4.86, 4.19, 11.58], [-2.43, 5.66, 12.4], [-2.43, 8.73, 13.99], [-2.43, 0.94, 14.81], [-4.86, 3.52, 15.07], [-2.43, 6.1, 15.33], [-4.86, 7.57, 16.15], [-2.43, 1.38, 17.74], [-4.86, 2.85, 18.56], [-2.43, 5.43, 18.82], [-4.86, 8.02, 19.08], [-4.86, 0.22, 19.9], [-4.86, 3.3, 21.49], [-2.43, 4.76, 22.31], [-4.83, 7.32, 22.73], [-4.92, 0.66, 22.85], [-2.44, 2.07, 23.49], [-2.38, 5.21, 25.18], [-4.68, 6.62, 26.32], [-4.86, 0.04, 26.87], [-2.36, 2.47, 26.27], [-4.77, 3.86, 27.02], [-7.29, 4.9, 6.96], [-0.0, 6.36, 7.25], [-7.29, 8.95, 7.54], [-7.29, 2.22, 7.78], [-0.0, 3.63, 8.68], [0.0, 6.78, 10.19], [-7.29, 8.27, 11.04], [-7.29, 1.61, 11.32], [-0.0, 4.19, 11.58], [-7.29, 5.66, 12.4], [-7.29, 8.73, 13.99], [-7.29, 0.94, 14.81], [-0.0, 3.52, 15.07], [-7.29, 6.1, 15.33], [0.0, 7.57, 16.15], [-7.29, 1.38, 17.74], [0.0, 2.85, 18.56], [-7.29, 5.43, 18.82], [-0.0, 8.02, 19.08], [0.0, 0.22, 19.9], [-0.0, 3.3, 21.49], [-7.29, 4.76, 22.31], [-0.02, 7.36, 22.6], [0.02, 0.62, 22.82], [-7.34, 2.14, 23.64], [-7.31, 5.33, 25.32], [-0.04, 6.75, 26.0], [-7.29, 9.18, 26.65], [-7.4, 2.65, 26.53], [-0.15, 4.08, 27.14], [-6.17, 4.67, 57.04], [-3.84, 1.65, 56.31], [-2.87, 3.53, 55.64], [-4.42, 5.53, 55.26], [-3.98, 1.87, 53.15], [-5.54, 3.84, 52.73], [-4.39, 5.47, 51.58], [-2.13, 2.61, 51.43], [-3.96, 4.92, 49.41], [-2.56, 3.16, 49.26], [-3.7, 1.5, 48.14], [-5.79, 4.18, 47.66], [-2.65, 3.26, 45.76], [-4.74, 5.93, 45.28], [-5.88, 4.27, 44.16], [-4.48, 2.51, 44.0], [-6.3, 4.82, 41.99], [-4.05, 1.96, 41.84], [-2.92, 3.61, 40.71], [-4.47, 5.57, 40.23], [-3.97, 1.87, 38.33], [-5.53, 3.82, 37.84], [-4.39, 5.47, 36.72], [-2.13, 2.61, 36.58], [-3.96, 4.92, 34.56], [-2.56, 3.16, 34.41], [-3.72, 1.52, 33.22], [-5.79, 4.16, 32.85], [-2.52, 3.17, 30.82], [-4.69, 5.95, 30.49], [-5.86, 4.15, 29.9], [-4.54, 2.49, 29.21], [-3.13, 6.99, 57.04], [-0.8, 3.97, 56.31], [0.17, 5.85, 55.64], [-1.38, 7.85, 55.26], [-0.94, 4.18, 53.15], [-2.5, 6.15, 52.73], [-1.35, 7.79, 51.58], [0.9, 4.93, 51.43], [-0.92, 7.24, 49.41], [0.47, 5.48, 49.26], [-0.66, 3.82, 48.14], [-2.76, 6.49, 47.66], [0.39, 5.57, 45.76], [-1.7, 8.25, 45.28], [-2.84, 6.59, 44.16], [-1.44, 4.83, 44.0], [-3.27, 7.14, 41.99], [-1.01, 4.27, 41.84], [0.12, 5.93, 40.71], [-1.43, 7.88, 40.23], [-0.93, 4.18, 38.33], [-2.49, 6.13, 37.84], [-1.35, 7.79, 36.72], [0.9, 4.93, 36.58], [-0.92, 7.24, 34.56], [0.47, 5.48, 34.41], [-0.68, 3.82, 33.26], [-2.77, 6.44, 32.79], [0.31, 5.71, 30.92], [-1.86, 8.18, 29.94], [-3.2, 6.4, 28.77], [-1.49, 4.91, 29.11], [0.51, 2.36, 57.04], [-4.45, 8.6, 56.31], [-5.91, 1.22, 55.64], [-7.45, 3.22, 55.26], [-4.58, 8.81, 53.15], [-8.57, 1.52, 52.73], [-7.43, 3.16, 51.58], [-5.17, 0.3, 51.43], [-7.0, 2.61, 49.41], [-5.6, 0.85, 49.26], [-4.31, 8.45, 48.14], [-8.83, 1.86, 47.66], [-5.69, 0.94, 45.76], [-7.78, 3.62, 45.28], [-8.91, 1.96, 44.16], [-7.52, 0.2, 44.0], [0.38, 2.51, 41.99], [-4.66, 8.9, 41.84], [-5.95, 1.3, 40.71], [-7.51, 3.25, 40.23], [-4.57, 8.81, 38.33], [-8.56, 1.5, 37.84], [-7.43, 3.16, 36.72], [-5.17, 0.3, 36.58], [-7.0, 2.61, 34.56], [-5.6, 0.85, 34.41], [-4.28, 8.44, 33.3], [-8.82, 1.88, 32.77], [-5.69, 0.83, 30.99], [-7.92, 3.63, 30.49], [-8.62, 2.07, 29.0], [-7.49, 0.11, 29.16], [-2.53, 0.04, 57.04], [-7.49, 6.28, 56.31], [-6.51, 8.16, 55.64], [-0.77, 0.9, 55.26], [-7.62, 6.5, 53.15], [0.54, 8.47, 52.73], [-0.74, 0.84, 51.58], [-5.78, 7.24, 51.43], [-0.31, 0.29, 49.41], [-6.21, 7.79, 49.26], [-7.35, 6.13, 48.14], [0.28, 8.81, 47.66], [-6.29, 7.89, 45.76], [-1.09, 1.3, 45.28], [0.2, 8.9, 44.16], [1.6, 7.14, 44.0], [-2.66, 0.19, 41.99], [-7.7, 6.59, 41.84], [-6.56, 8.24, 40.71], [-0.83, 0.94, 40.23], [-7.61, 6.5, 38.33], [0.55, 8.45, 37.84], [-0.74, 0.84, 36.72], [-5.78, 7.24, 36.58], [-0.31, 0.29, 34.56], [-6.21, 7.79, 34.41], [-7.35, 6.14, 33.28], [0.29, 8.79, 32.89], [-6.32, 7.9, 30.96], [-0.95, 1.33, 30.01], [0.26, 8.75, 29.64], [1.71, 7.06, 29.12]], "relaxed_positions_A": [[-2.43, 4.9, 6.96], [-4.86, 6.36, 7.25], [-2.43, 8.95, 7.54], [-2.43, 2.22, 7.78], [-4.86, 3.63, 8.68], [-4.86, 6.78, 10.19], [-2.43, 8.27, 11.04], [-2.43, 1.61, 11.32], [-4.86, 4.19, 11.58], [-2.43, 5.66, 12.4], [-2.43, 8.73, 13.99], [-2.43, 0.94, 14.81], [-4.86, 3.52, 15.07], [-2.43, 6.1, 15.33], [-4.86, 7.57, 16.15], [-2.43, 1.38, 17.74], [-4.86, 2.85, 18.56], [-2.43, 5.43, 18.82], [-4.86, 8.02, 19.08], [-4.86, 0.22, 19.9], [-4.86, 3.3, 21.49], [-2.43, 4.76, 22.31], [-4.84, 7.34, 22.62], [-4.9, 0.65, 22.89], [-2.44, 2.07, 23.5], [-2.38, 5.18, 25.16], [-4.76, 6.59, 26.2], [-4.86, -0.07, 26.95], [-2.39, 2.42, 26.33], [-4.81, 3.81, 26.93], [-7.29, 4.9, 6.96], [-0.0, 6.36, 7.25], [-7.29, 8.95, 7.54], [-7.29, 2.22, 7.78], [-0.0, 3.63, 8.68], [0.0, 6.78, 10.19], [-7.29, 8.27, 11.04], [-7.29, 1.61, 11.32], [0.0, 4.19, 11.58], [-7.29, 5.66, 12.4], [-7.29, 8.73, 13.99], [-7.29, 0.94, 14.81], [0.0, 3.52, 15.07], [-7.29, 6.1, 15.33], [0.0, 7.57, 16.15], [-7.29, 1.38, 17.74], [0.0, 2.85, 18.56], [-7.29, 5.43, 18.82], [0.0, 8.02, 19.08], [0.0, 0.22, 19.9], [0.0, 3.3, 21.49], [-7.29, 4.76, 22.31], [-0.02, 7.36, 22.58], [0.0, 0.61, 22.84], [-7.34, 2.1, 23.58], [-7.36, 5.25, 25.25], [-0.04, 6.71, 26.06], [-7.29, 9.17, 26.56], [-7.39, 2.58, 26.51], [-0.14, 4.02, 27.16], [-6.16, 4.72, 57.08], [-3.83, 1.7, 56.35], [-2.86, 3.58, 55.68], [-4.4, 5.58, 55.3], [-3.96, 1.92, 53.19], [-5.52, 3.89, 52.77], [-4.38, 5.52, 51.62], [-2.12, 2.66, 51.47], [-3.95, 4.97, 49.45], [-2.55, 3.21, 49.3], [-3.69, 1.55, 48.18], [-5.78, 4.23, 47.69], [-2.63, 3.31, 45.79], [-4.73, 5.98, 45.31], [-5.86, 4.32, 44.19], [-4.47, 2.56, 44.04], [-6.29, 4.87, 42.02], [-4.04, 2.01, 41.87], [-2.9, 3.66, 40.75], [-4.46, 5.62, 40.26], [-3.95, 1.92, 38.37], [-5.51, 3.87, 37.88], [-4.38, 5.52, 36.76], [-2.12, 2.66, 36.61], [-3.95, 4.97, 34.59], [-2.55, 3.21, 34.44], [-3.7, 1.57, 33.29], [-5.79, 4.23, 32.87], [-2.55, 3.23, 30.79], [-4.64, 6.03, 30.55], [-5.79, 4.24, 29.87], [-4.54, 2.51, 29.19], [-3.12, 7.04, 57.08], [-0.79, 4.02, 56.35], [0.18, 5.9, 55.68], [-1.37, 7.9, 55.3], [-0.92, 4.23, 53.19], [-2.49, 6.2, 52.77], [-1.34, 7.84, 51.62], [0.92, 4.98, 51.47], [-0.91, 7.29, 49.45], [0.49, 5.53, 49.3], [-0.65, 3.87, 48.18], [-2.74, 6.54, 47.69], [0.4, 5.62, 45.79], [-1.69, 8.3, 45.31], [-2.83, 6.64, 44.19], [-1.43, 4.88, 44.04], [-3.25, 7.19, 42.02], [-1.0, 4.32, 41.87], [0.14, 5.98, 40.75], [-1.42, 7.93, 40.26], [-0.91, 4.23, 38.37], [-2.47, 6.18, 37.88], [-1.34, 7.84, 36.76], [0.92, 4.98, 36.61], [-0.91, 7.29, 34.59], [0.49, 5.53, 34.44], [-0.67, 3.88, 33.28], [-2.76, 6.5, 32.81], [0.32, 5.73, 30.87], [-1.73, 8.3, 30.21], [-3.59, 5.97, 28.52], [-1.54, 4.97, 29.06], [0.53, 2.41, 57.08], [-4.44, 8.65, 56.35], [-5.89, 1.27, 55.68], [-7.44, 3.27, 55.3], [-4.57, 8.86, 53.19], [-8.56, 1.57, 52.77], [-7.41, 3.21, 51.62], [-5.16, 0.35, 51.47], [-6.98, 2.66, 49.45], [-5.59, 0.9, 49.3], [-4.29, 8.5, 48.18], [-8.82, 1.91, 47.69], [-5.67, 0.99, 45.79], [-7.76, 3.67, 45.31], [-8.9, 2.01, 44.19], [-7.5, 0.25, 44.04], [0.39, 2.56, 42.02], [-4.65, 8.95, 41.87], [-5.94, 1.35, 40.75], [-7.5, 3.3, 40.26], [-4.56, 8.86, 38.37], [-8.55, 1.55, 37.88], [-7.41, 3.21, 36.76], [-5.16, 0.35, 36.61], [-6.98, 2.66, 34.59], [-5.59, 0.9, 34.44], [-4.26, 8.48, 33.35], [-8.82, 1.93, 32.81], [-5.7, 0.91, 31.02], [-7.86, 3.7, 30.47], [-8.57, 2.13, 28.96], [-7.46, 0.14, 29.16], [-2.51, 0.09, 57.08], [-7.47, 6.33, 56.35], [-6.5, 8.21, 55.68], [-0.76, 0.95, 55.3], [-7.61, 6.55, 53.19], [0.55, 8.52, 52.77], [-0.73, 0.89, 51.62], [-5.77, 7.29, 51.47], [-0.3, 0.34, 49.45], [-6.2, 7.84, 49.3], [-7.33, 6.18, 48.18], [0.3, 8.86, 47.69], [-6.28, 7.94, 45.79], [-1.08, 1.35, 45.31], [0.21, 8.95, 44.19], [1.61, 7.19, 44.04], [-2.64, 0.24, 42.02], [-7.68, 6.64, 41.87], [-6.55, 8.29, 40.75], [-0.81, 0.99, 40.26], [-7.6, 6.55, 38.37], [0.56, 8.5, 37.88], [-0.73, 0.89, 36.76], [-5.77, 7.29, 36.61], [-0.3, 0.34, 34.59], [-6.2, 7.84, 34.44], [-7.35, 6.19, 33.31], [0.29, 8.85, 32.9], [-6.31, 7.96, 30.96], [-0.86, 1.46, 30.09], [0.36, 8.88, 29.78], [1.68, 7.15, 29.11]], "largest_force_eV_per_A": 0.059}, "notes_on_the_results": {"warnings": ["The joined cell has rearranged, moving an atom of Cu in BiCuS₂ by 1.3 Å, and another search could end elsewhere.", "The comparison with measurements had no search of the whole zone, and took every spin–orbit shift from r²SCAN, so it doesn't test how the edges of BaMg₂Bi₂ and BiCuS₂ are found here."], "why_null": "Values of valence_offset_eV, conduction_offset_eV, interface_dipole_eV and alignment that aren't known to be sound are left out."}, "run_times": ["structure search with the learned potential PET-MAD and D3 (188 atoms): 360 s on 16 vCPUs (AMD EPYC).", "r²SCAN+rVV10 potentials and edges of a bulk crystal in our DFT code, 2 runs (5 to 16 atoms): 4 to 9 s each on 16 vCPUs (AMD EPYC).", "HSE06 band edges of a bulk crystal in our DFT code (5 atoms): 9 s on 16 vCPUs (AMD EPYC).", "HSE06 band edges of a bulk crystal in our DFT code (16 atoms): 8 s on 60 vCPUs (AMD EPYC).", "r²SCAN+rVV10 relaxation of a slab in our DFT code, 3 runs (60 to 188 atoms): 44 to 1,610 s each on 16 vCPUs (AMD EPYC, Intel Xeon).", "r²SCAN+rVV10 single point of a slab in our DFT code, 3 runs (60 to 188 atoms): 21 to 294 s each on 16 vCPUs (AMD EPYC, Intel Xeon).", "HSE06 band edges of BaMg₂Bi₂, at listed points and over the zone, in our DFT code (5 atoms): 14 s on 16 vCPUs (Intel Xeon).", "HSE06 band edges of BaMg₂Bi₂ over the zone, without and with spin–orbit coupling, each started from r²SCAN, in our DFT code (5 atoms): 392 s on 16 vCPUs (Intel Xeon).", "HSE06 band edges of BiCuS₂, at listed points and over the zone, in our DFT code (16 atoms): 25 s on 16 vCPUs (AMD EPYC).", "HSE06 band edges of BiCuS₂ over the zone, without and with spin–orbit coupling, each started from r²SCAN, in our DFT code (16 atoms): 782 s on 16 vCPUs (Intel Xeon)."]}